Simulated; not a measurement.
{"formula": "La6Ni3Sn14", "space_group": "Pmm2", "property": "Bader charges", "method": {"name": "r²SCAN, with Bader's analysis of the density", "program": "our DFT code", "known_error": "In our tests on over 100 crystals, our DFT code's and VASP's mean charges of an element differed by 0.01 e in the median, and by about 0.3 e at most, in perchlorates, where our DFT code's match a calculation with all the electrons."}, "notes": ["Sites are numbered by element in the order of the structure's list, and are given only where an element's atoms differ by 0.05 e or more.", "A Bader charge is not an oxidation state: in a salt it's usually smaller, and in an alloy it also counts how the atoms share the space.", "Our own script averages the atoms' charges, and gives any maximum of the density on a bond between two like atoms of a non-metal or metalloid to those atoms.", "Electrons between the atoms, as in an electride, count as an atom's unless the density has a maximum there.", "The values leave out spin–orbit coupling."], "values": {"mean_charges_e": {"La": 1.39, "Ni": -0.58, "Sn": -0.47}, "charges_of_unlike_sites_e": {"La1": 1.43, "La2": 1.38, "La3": 1.34, "La4": 1.44, "La5": 1.43, "La6": 1.31, "Sn1": -0.39, "Sn2": -0.27, "Sn3": -0.28, "Sn4": -0.28, "Sn5": -0.47, "Sn6": -0.83, "Sn7": -0.78, "Sn8": -0.3, "Sn9": -0.47, "Sn10": -0.41, "Sn11": -0.83, "Sn12": -0.26, "Sn13": -0.26, "Sn14": -0.77}, "mean_basin_volumes_Å3": {"La": 23.8, "Ni": 16.4, "Sn": 28.6}}, "structure": {"cell": {"a": 4.592, "b": 4.64, "c": 27.792}, "sites": [["La", "1a", 0, 0, 0], ["La", "1a", 0, 0, 0.3689], ["La", "1b", 0, 0.5, 0.6843], ["La", "1c", 0.5, 0, 0.4998], ["La", "1c", 0.5, 0, 0.8689], ["La", "1d", 0.5, 0.5, 0.1826], ["Ni", "1b", 0, 0.5, 0.5563], ["Ni", "1b", 0, 0.5, 0.8126], ["Ni", "1d", 0.5, 0.5, 0.0564], ["Sn", "1a", 0, 0, 0.1895], ["Sn", "1a", 0, 0, 0.5944], ["Sn", "1a", 0, 0, 0.7743], ["Sn", "1b", 0, 0.5, 0.0946], ["Sn", "1b", 0, 0.5, 0.2777], ["Sn", "1b", 0, 0.5, 0.4656], ["Sn", "1b", 0, 0.5, 0.9029], ["Sn", "1c", 0.5, 0, 0.0945], ["Sn", "1c", 0.5, 0, 0.2769], ["Sn", "1c", 0.5, 0, 0.6841], ["Sn", "1d", 0.5, 0.5, 0.3994], ["Sn", "1d", 0.5, 0.5, 0.5945], ["Sn", "1d", 0.5, 0.5, 0.7741], ["Sn", "1d", 0.5, 0.5, 0.9662]], "relaxed_in": "r²SCAN", "starting_structure": "a guess, made by putting other elements into another crystal's structure, and relaxing or resizing it with learned potentials"}, "ground_state": {"method": "r²SCAN", "program": "our DFT code", "energy_above_hull_meV_per_atom": 6, "magnetic_order": "none"}, "run_times": {"this_property": ["Our DFT code, r²SCAN single point with Bader charges (23 atoms, 144 k-points): 79 s on 16 vCPUs (AMD EPYC)."]}}